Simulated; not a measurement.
{"material": "P4₃2₁2 ZnP₂(001) on P-4m2 AlInP₂(001) [zincblende (100)]", "family": "junctions of semiconductors and insulators", "design": {"substrate": "AlInP2", "film": "ZnP2", "fit": 1}, "method": "One abrupt interface between two stoichiometric slabs in vacuum, at 0 K, with the film strained to the substrate. Indices are on the axes of each space group's standard setting. Each crystal was relaxed beforehand in r²SCAN+rVV10 in VASP. The learned potential PET-MAD ranked its faces and endings, and with D3 chose the arrangement, and but for magnetic metals and some other magnets set the film's thinning and inner displacements and each slab's far face, which DFT holds as they are. r²SCAN+rVV10 in our DFT code (PAW, 480 eV, dipole correction) relaxed up to 6 Å on each side of the interface, and the same atoms of each slab alone, for up to three pairs of endings. The values are those of the pair with the highest work of separation less the cost of its two cuts, which is the potential's less what the bare slabs gain in DFT. Band edges are those of the unstrained bulk crystals in HSE06, plus any spin–orbit shift from r²SCAN in VASP, lined up by the atoms' potentials in each slab's middle, and followed to the interface along any field there.", "check_against_measurements": {"summary": "The valence offsets were compared with published measurements on 103 pairs, whatever face was measured, and the conduction offsets on 40, many of them derived from measured gaps. They were 0.91 and 0.93 eV off (root mean square). Half of the valence offsets were within 0.38 eV, but 19 missed by over 1 eV, and the worst by 3.9 eV. Sorted afterwards, those with a face that is said to be made neutral by a partly filled plane, or with a warning of a field, did no better than predicting no change, and those with a gap of over 6 eV were about 1.2 eV off. The work and the dipole are unchecked. About a fifth of the library was added after this comparison: most of its magnets, ordered alloys and semimetals, every crystal of over 24 atoms, and those with Pr, Nd or a noble gas.", "properties": {"valence offset": {"bar": "missed, with a mean error in a change of 0.92 eV, against a bar of 0.35 and 1.76 for predicting no change", "least_change_taken_as_resolved": "0.95 eV"}, "conduction offset": {"bar": "missed, with a mean error in a change of 0.70 eV, against a bar of 0.35 and 1.42 for predicting no change", "least_change_taken_as_resolved": "0.95 eV"}}}, "warnings": ["Under this face, AlInP₂'s ordered cell has planes with unlike shares of In and Al, where a random alloy's are alike. So its bare levels and the values belong to this ordering and ending, and needn't be the alloy's.", "AlInP₂ is a small ordered cell, which stands for a crystal whose mixed atoms are usually disordered. Its gap and band edges may differ from a random one's by a few tenths of an eV.", "Nothing tests how far the two crystals would react in time, or whether this interface could be grown. Other faces, endings or oxygen contents can give very different values."], "caution": "Some of these results are doubtful; see the notes after them.", "substrate": {"formula": "AlInP2", "space_group": "P-4m2", "lattice_lengths_A": [4.0, 4.0, 5.688], "face": "(001)", "cells_in_the_ending": 2, "outer_planes_before_relaxing": "In, P₂ at 1.5 Å, Al₂ at 2.8 Å", "on_the_relaxed_bare_face": "each element's outermost atom lies at a depth of 0.0 Å for In, 0.3 Å for P and 1.7 Å for Al", "hse06_gap_eV": 2.19, "r2scan_rvv10_gap_without_spin_orbit_coupling_eV": 1.84, "spin_orbit_coupling_included": true, "bare_ionisation_energy_eV": 5.24, "bare_electron_affinity_eV": 3.06}, "film": {"formula": "ZnP2", "space_group": "P4_32_12", "lattice_lengths_A": [5.037, 5.037, 18.366], "face": "(001)", "cells_in_the_ending": 1, "outer_planes_before_relaxing": "ZnP, P₂ at 1.4 Å, ZnP at 2.7 Å", "on_the_relaxed_bare_face": "each element's outermost atom lies at a depth of 0.0 Å for P and 0.4 Å for Zn", "note": "The lattice lengths are the unstrained crystal's, and the bare levels the strained film's.", "hse06_gap_eV": 2.12, "r2scan_rvv10_gap_without_spin_orbit_coupling_eV": 1.59, "spin_orbit_coupling_included": true, "bare_ionisation_energy_eV": 5.4, "bare_electron_affinity_eV": 3.27}, "fit": "5 cells of ZnP₂(001) on 8 of AlInP₂(001), with [2-10] along [110], in 128.0 Å² and 248 atoms; the film is strained by +0.4% and +0.4% in the plane and −0.3% along its normal", "values": {"valence_offset_eV": -0.12, "conduction_offset_eV": -0.18, "work_of_separation_J_per_m2": 0.57, "shortest_distance_across_A": 2.46, "interface_dipole_eV": 0.03, "alignment": "between types I and II, as the two valence edges are nearly level"}, "standard_errors": {}, "definitions": {"valence_offset_eV": "The film's valence edge less the substrate's.", "conduction_offset_eV": "The film's conduction edge less the substrate's.", "work_of_separation_J_per_m2": "The energy to part the interface into two relaxed slabs, with the film still strained.", "shortest_distance_across_A": "The shortest distance between an atom of the substrate and one of the film.", "interface_dipole_eV": "How far joining raises the film's levels against the substrate's, from where a common vacuum level puts them."}, "search": ["the learned potential PET-MAD, with D3's dispersion, relaxed 32 placings, and has a work of separation of 0.63 J/m² for this one", "AlInP₂(001) is made neutral by a partly filled outer plane, and ends, before relaxing and in 2 cells of its face, in In, P₂ at 1.5 Å, Al₂ at 2.8 Å", "ZnP₂ ends, before relaxing and in one cell of its face, in ZnP, P₂ at 1.4 Å, ZnP at 2.7 Å", "AlInP₂'s indices are on its ordered cell's axes, and its (001) is the (100) face of its parent zincblende", "ZnP₂ is chiral, and the search may have laid it in either hand"], "other_endings": [], "bonding": "shortest distance across 2.46 Å (Zn–P, the film's atom first); contacts within 1.17 times their covalent radii and 0.7 Å of both atoms' shortest: Zn–P 4.7 per nm² at 2.46–2.61 Å, P–In 3.1 per nm² at 2.48–2.91 Å, Zn–In 1.6 per nm² at 2.71–2.82 Å", "structure": {"cell_A": [[7.999, 7.999, 0.0], [-7.999, 7.999, 0.0], [0.0, 0.0, 53.76]], "symbols": "In P P Al Al P P In In P P Al Al P P In In P P Al Al P P In In P P Al Al P P In In P P Al Al P P In In P P Al Al P P In In P P Al Al P P In In P P Al Al P P In In P P Al Al P P In In P P Al Al P P In In P P Al Al P P In In P P Al Al P P In In P P Al Al P P In In P P Al Al P P In In P P Al Al P P In In P P Al Al P P In Zn P P P P Zn Zn P P P P Zn Zn P P P P Zn Zn P P P P Zn Zn P P P P Zn Zn P P P P Zn Zn P P P P Zn Zn P P P P Zn Zn P P P P Zn Zn P P P P Zn Zn P P P P Zn Zn P P P P Zn Zn P P P P Zn Zn P P P P Zn Zn P P P P Zn Zn P P P P Zn Zn P P P P Zn Zn P P P P Zn Zn P P P P Zn Zn P P P P Zn", "substrate_atoms": 128, "positions_from_the_learned_potential_A": [[-0.0, 0.01, 7.39], [-0.0, 5.65, 7.69], [-0.0, 2.36, 7.69], [2.0, 2.0, 9.05], [2.0, 6.0, 9.05], [2.02, 4.0, 10.37], [-2.02, 4.0, 10.37], [0.0, 0.0, 11.91], [0.0, 4.0, 11.91], [-0.0, 6.0, 13.46], [0.0, 2.0, 13.46], [2.0, 2.0, 14.76], [2.0, 6.0, 14.76], [2.0, 4.0, 16.05], [-2.0, 4.0, 16.05], [0.0, 0.0, 17.6], [0.0, 4.0, 17.6], [-0.0, 6.0, 19.15], [0.0, 2.0, 19.15], [2.0, 2.0, 20.45], [2.0, 6.0, 20.45], [2.0, 4.0, 21.74], [-2.0, 4.0, 21.74], [0.03, 15.94, 23.33], [-0.01, 4.09, 23.25], [-0.12, 6.06, 24.81], [0.07, 2.07, 24.72], [1.97, 2.14, 26.13], [1.88, 6.12, 26.07], [1.92, 4.22, 27.5], [-2.57, 3.89, 27.02], [-0.45, 3.99, 28.14], [-4.0, 4.01, 7.39], [-4.0, 9.65, 7.69], [-4.0, 6.36, 7.69], [-2.0, 6.0, 9.05], [-2.0, 10.0, 9.05], [-1.98, 8.0, 10.37], [-6.02, 8.0, 10.37], [-4.0, 4.0, 11.91], [-4.0, 8.0, 11.91], [-4.0, 10.0, 13.46], [-4.0, 6.0, 13.46], [-2.0, 6.0, 14.76], [-2.0, 10.0, 14.76], [-2.0, 8.0, 16.05], [-6.0, 8.0, 16.05], [-4.0, 4.0, 17.6], [-4.0, 8.0, 17.6], [-4.0, 10.0, 19.15], [-4.0, 6.0, 19.15], [-2.0, 6.0, 20.45], [-2.0, 10.0, 20.45], [-2.0, 8.0, 21.74], [-6.0, 8.0, 21.74], [3.99, 11.97, 23.3], [-4.01, 8.09, 23.29], [-3.96, 10.04, 24.94], [-4.08, 6.05, 24.76], [-2.17, 6.05, 26.1], [-1.98, 10.01, 26.34], [-2.01, 7.94, 27.63], [-6.24, 8.18, 27.45], [-4.21, 8.94, 28.63], [4.0, 4.01, 7.39], [4.0, 9.65, 7.69], [4.0, 6.36, 7.69], [6.0, 6.0, 9.05], [6.0, 10.0, 9.05], [6.02, 8.0, 10.37], [1.98, 8.0, 10.37], [4.0, 4.0, 11.91], [4.0, 8.0, 11.91], [4.0, 10.0, 13.46], [4.0, 6.0, 13.46], [-2.0, 14.0, 14.76], [6.0, 10.0, 14.76], [6.0, 8.0, 16.05], [2.0, 8.0, 16.05], [4.0, 4.0, 17.6], [4.0, 8.0, 17.6], [4.0, 10.0, 19.15], [4.0, 6.0, 19.15], [-2.0, 14.0, 20.45], [6.0, 10.0, 20.45], [6.0, 8.0, 21.74], [2.0, 8.0, 21.74], [-3.99, 11.99, 23.31], [4.0, 7.86, 23.23], [3.98, 9.86, 24.69], [4.01, 5.96, 24.9], [-1.91, 13.93, 26.15], [6.02, 9.96, 25.88], [6.44, 8.02, 27.24], [1.74, 7.98, 27.5], [4.12, 7.84, 27.94], [-0.0, 8.01, 7.39], [-0.0, 13.65, 7.69], [-0.0, 10.36, 7.69], [2.0, 10.0, 9.05], [2.0, 14.0, 9.05], [2.02, 12.0, 10.37], [-2.02, 12.0, 10.37], [0.0, 8.0, 11.91], [-0.0, 12.0, 11.91], [0.0, 14.0, 13.46], [0.0, 10.0, 13.46], [2.0, 10.0, 14.76], [2.0, 14.0, 14.76], [2.0, 12.0, 16.05], [-2.0, 12.0, 16.05], [0.0, 8.0, 17.6], [-0.0, 12.0, 17.6], [0.0, 14.0, 19.15], [0.0, 10.0, 19.15], [2.0, 10.0, 20.45], [2.0, 14.0, 20.45], [2.0, 12.0, 21.74], [-2.0, 12.0, 21.74], [-0.01, 8.07, 23.31], [0.01, 11.96, 23.3], [0.13, 13.9, 24.92], [0.0, 10.03, 24.95], [2.1, 9.88, 26.14], [-5.86, 6.02, 26.31], [2.7, 11.76, 27.56], [-2.15, 12.05, 27.69], [0.32, 11.92, 28.14], [-1.25, 3.51, 45.96], [3.0, 11.07, 46.37], [-3.36, 3.58, 45.03], [-4.78, 6.79, 44.98], [-3.59, 5.42, 43.79], [4.93, 9.67, 43.64], [-4.71, 4.96, 41.8], [-2.04, 2.28, 41.64], [6.29, 8.5, 40.45], [-3.32, 3.63, 40.42], [3.32, 10.41, 39.23], [-2.02, 5.08, 39.07], [2.89, 11.53, 37.22], [-1.4, 4.06, 37.06], [-3.17, 3.73, 35.87], [6.36, 8.54, 35.84], [5.16, 9.89, 34.62], [-3.41, 5.66, 34.47], [-1.7, 2.35, 32.58], [-4.36, 5.13, 32.38], [-4.86, 6.79, 31.03], [-3.08, 3.75, 31.21], [-1.58, 5.0, 30.21], [3.32, 10.7, 29.79], [-4.45, 9.91, 45.96], [-0.2, 1.47, 46.37], [1.44, 1.98, 45.03], [0.02, 5.19, 44.98], [1.21, 3.82, 43.79], [-6.27, 8.07, 43.64], [0.09, 3.36, 41.8], [-5.24, 8.68, 41.64], [-4.91, 6.9, 40.45], [1.48, 2.03, 40.42], [0.12, 0.81, 39.23], [2.78, 3.48, 39.07], [-0.31, 1.93, 37.22], [-4.6, 10.46, 37.06], [1.63, 2.13, 35.87], [-4.84, 6.94, 35.84], [-6.09, 8.27, 34.66], [1.42, 4.02, 34.5], [-5.12, 8.62, 32.55], [0.45, 3.37, 32.5], [0.22, 5.25, 31.42], [1.5, 1.95, 31.15], [-4.86, 11.04, 30.22], [-0.01, 0.05, 29.16], [5.15, 6.71, 45.96], [1.4, 6.27, 46.37], [3.04, 6.78, 45.03], [1.62, 9.99, 44.98], [2.81, 8.62, 43.79], [3.33, 4.87, 43.64], [1.69, 8.16, 41.8], [4.36, 5.48, 41.64], [-3.31, 11.7, 40.45], [3.08, 6.83, 40.42], [1.72, 5.61, 39.23], [4.38, 8.27, 39.07], [1.29, 6.73, 37.22], [5.0, 7.26, 37.06], [3.23, 6.93, 35.87], [-3.24, 11.74, 35.84], [3.53, 5.1, 34.67], [3.02, 8.84, 34.49], [4.59, 5.63, 32.67], [1.96, 8.3, 32.49], [1.56, 10.1, 31.31], [3.19, 6.93, 31.24], [4.44, 8.4, 30.34], [2.12, 5.2, 29.85], [1.95, 13.11, 45.96], [-1.8, 12.67, 46.37], [-0.16, 13.18, 45.03], [6.42, 8.39, 44.98], [-0.39, 15.01, 43.79], [0.13, 11.27, 43.64], [6.49, 6.56, 41.8], [1.16, 11.88, 41.64], [1.49, 10.1, 40.45], [-0.12, 13.22, 40.42], [-1.48, 12.01, 39.23], [1.18, 14.67, 39.07], [-1.91, 13.13, 37.22], [1.8, 13.66, 37.06], [0.03, 13.33, 35.87], [1.56, 10.14, 35.84], [0.35, 11.49, 34.66], [-0.22, 15.24, 34.5], [1.49, 12.01, 32.68], [6.69, 6.74, 32.49], [6.49, 8.45, 31.13], [-0.09, 13.24, 31.4], [1.19, 14.15, 29.97], [-1.5, 11.74, 30.16], [0.35, 8.31, 45.96], [-3.4, 7.87, 46.37], [-1.76, 8.38, 45.03], [-3.18, 11.59, 44.98], [-1.99, 10.22, 43.79], [-1.47, 6.47, 43.64], [-3.11, 9.76, 41.8], [-0.44, 7.08, 41.64], [-0.11, 5.3, 40.45], [-1.72, 8.43, 40.42], [-3.08, 7.21, 39.23], [-0.42, 9.87, 39.07], [-3.51, 8.33, 37.22], [0.2, 8.86, 37.06], [-1.57, 8.53, 35.87], [-0.04, 5.34, 35.84], [-1.26, 6.69, 34.67], [-1.79, 10.43, 34.54], [-0.09, 7.2, 32.72], [-2.92, 9.65, 32.68], [-3.26, 11.48, 31.6], [-1.51, 8.53, 31.39], [-0.22, 9.67, 30.09], [-2.57, 7.1, 29.88]], "relaxed_positions_A": [[-0.0, 0.01, 7.39], [-0.0, 5.65, 7.69], [-0.0, 2.36, 7.69], [2.0, 2.0, 9.05], [2.0, 6.0, 9.05], [2.02, 4.0, 10.37], [-2.02, 4.0, 10.37], [0.0, 0.0, 11.91], [0.0, 4.0, 11.91], [0.0, 6.0, 13.46], [0.0, 2.0, 13.46], [2.0, 2.0, 14.76], [2.0, 6.0, 14.76], [2.0, 4.0, 16.05], [-2.0, 4.0, 16.05], [0.0, 0.0, 17.6], [0.0, 4.0, 17.6], [0.0, 6.0, 19.15], [0.0, 2.0, 19.15], [2.0, 2.0, 20.45], [2.0, 6.0, 20.45], [2.0, 4.0, 21.74], [-2.0, 4.0, 21.74], [0.03, 15.93, 23.32], [-0.01, 4.08, 23.25], [-0.12, 6.06, 24.8], [0.08, 2.05, 24.72], [1.97, 2.14, 26.13], [1.87, 6.12, 26.06], [1.9, 4.22, 27.5], [-2.58, 3.89, 27.0], [-0.46, 3.96, 28.15], [-4.0, 4.01, 7.39], [-4.0, 9.65, 7.69], [-4.0, 6.36, 7.69], [-2.0, 6.0, 9.05], [-2.0, 10.0, 9.05], [-1.98, 8.0, 10.37], [-6.02, 8.0, 10.37], [-4.0, 4.0, 11.91], [-4.0, 8.0, 11.91], [-4.0, 10.0, 13.46], [-4.0, 6.0, 13.46], [-2.0, 6.0, 14.76], [-2.0, 10.0, 14.76], [-2.0, 8.0, 16.05], [-6.0, 8.0, 16.05], [-4.0, 4.0, 17.6], [-4.0, 8.0, 17.6], [-4.0, 10.0, 19.15], [-4.0, 6.0, 19.15], [-2.0, 6.0, 20.45], [-2.0, 10.0, 20.45], [-2.0, 8.0, 21.74], [-6.0, 8.0, 21.74], [3.99, 11.97, 23.29], [-4.01, 8.1, 23.3], [-3.95, 10.05, 24.95], [-4.08, 6.05, 24.76], [-2.16, 6.06, 26.08], [-1.96, 10.03, 26.35], [-2.02, 7.95, 27.63], [-6.23, 8.18, 27.47], [-4.19, 9.0, 28.62], [4.0, 4.01, 7.39], [4.0, 9.65, 7.69], [4.0, 6.36, 7.69], [6.0, 6.0, 9.05], [6.0, 10.0, 9.05], [6.02, 8.0, 10.37], [1.98, 8.0, 10.37], [4.0, 4.0, 11.91], [4.0, 8.0, 11.91], [4.0, 10.0, 13.46], [4.0, 6.0, 13.46], [-2.0, 14.0, 14.76], [6.0, 10.0, 14.76], [6.0, 8.0, 16.05], [2.0, 8.0, 16.05], [4.0, 4.0, 17.6], [4.0, 8.0, 17.6], [4.0, 10.0, 19.15], [4.0, 6.0, 19.15], [-2.0, 14.0, 20.45], [6.0, 10.0, 20.45], [6.0, 8.0, 21.74], [2.0, 8.0, 21.74], [-3.99, 11.98, 23.3], [4.0, 7.86, 23.24], [3.97, 9.87, 24.69], [4.01, 5.95, 24.9], [-1.92, 13.92, 26.16], [6.02, 9.95, 25.86], [6.42, 8.01, 27.23], [1.71, 7.96, 27.5], [4.09, 7.8, 27.93], [-0.0, 8.01, 7.39], [-0.0, 13.65, 7.69], [-0.0, 10.36, 7.69], [2.0, 10.0, 9.05], [2.0, 14.0, 9.05], [2.02, 12.0, 10.37], [-2.02, 12.0, 10.37], [0.0, 8.0, 11.91], [0.0, 12.0, 11.91], [0.0, 14.0, 13.46], [0.0, 10.0, 13.46], [2.0, 10.0, 14.76], [2.0, 14.0, 14.76], [2.0, 12.0, 16.05], [-2.0, 12.0, 16.05], [0.0, 8.0, 17.6], [0.0, 12.0, 17.6], [0.0, 14.0, 19.15], [0.0, 10.0, 19.15], [2.0, 10.0, 20.45], [2.0, 14.0, 20.45], [2.0, 12.0, 21.74], [-2.0, 12.0, 21.74], [-0.01, 8.07, 23.3], [0.01, 11.96, 23.31], [0.12, 13.9, 24.93], [0.0, 10.02, 24.95], [2.09, 9.88, 26.15], [-5.86, 6.04, 26.3], [2.69, 11.74, 27.58], [-2.15, 12.06, 27.72], [0.33, 11.96, 28.24], [-1.26, 3.53, 46.0], [3.0, 11.09, 46.41], [-3.36, 3.6, 45.07], [-4.78, 6.82, 45.02], [-3.59, 5.44, 43.83], [4.93, 9.69, 43.68], [-4.71, 4.98, 41.84], [-2.04, 2.3, 41.68], [6.29, 8.52, 40.49], [-3.32, 3.65, 40.46], [3.32, 10.43, 39.27], [-2.02, 5.1, 39.11], [2.88, 11.55, 37.27], [-1.4, 4.08, 37.1], [-3.17, 3.75, 35.91], [6.35, 8.56, 35.89], [5.17, 9.92, 34.67], [-3.4, 5.68, 34.5], [-1.69, 2.36, 32.63], [-4.38, 5.15, 32.4], [-4.87, 6.77, 31.0], [-3.07, 3.76, 31.26], [-1.57, 4.96, 30.24], [3.34, 10.68, 29.82], [-4.46, 9.93, 46.0], [-0.2, 1.49, 46.41], [1.44, 2.0, 45.07], [0.02, 5.22, 45.02], [1.2, 3.84, 43.83], [-6.27, 8.09, 43.68], [0.09, 3.38, 41.84], [-5.24, 8.7, 41.68], [-4.91, 6.92, 40.49], [1.48, 2.05, 40.46], [0.12, 0.83, 39.27], [2.78, 3.5, 39.11], [-0.32, 1.95, 37.27], [-4.6, 10.48, 37.1], [1.63, 2.15, 35.91], [-4.85, 6.96, 35.89], [-6.08, 8.29, 34.69], [1.43, 4.05, 34.55], [-5.11, 8.61, 32.56], [0.48, 3.38, 32.52], [0.24, 5.25, 31.42], [1.49, 1.95, 31.17], [-4.86, 11.03, 30.25], [-0.03, 0.04, 29.15], [5.14, 6.73, 46.0], [1.4, 6.29, 46.41], [3.04, 6.8, 45.07], [1.62, 10.02, 45.02], [2.8, 8.64, 43.83], [3.33, 4.89, 43.68], [1.69, 8.18, 41.84], [4.36, 5.5, 41.68], [-3.31, 11.72, 40.49], [3.08, 6.85, 40.46], [1.72, 5.63, 39.27], [4.38, 8.3, 39.11], [1.28, 6.75, 37.27], [5.0, 7.28, 37.1], [3.23, 6.95, 35.91], [-3.25, 11.76, 35.89], [3.54, 5.13, 34.71], [3.03, 8.87, 34.53], [4.59, 5.66, 32.69], [1.97, 8.3, 32.52], [1.58, 10.1, 31.35], [3.19, 6.94, 31.25], [4.46, 8.38, 30.32], [2.13, 5.19, 29.84], [1.94, 13.13, 46.0], [-1.8, 12.69, 46.41], [-0.16, 13.2, 45.07], [6.42, 8.42, 45.02], [-0.4, 15.04, 43.83], [0.13, 11.29, 43.68], [6.49, 6.58, 41.84], [1.16, 11.9, 41.68], [1.49, 10.12, 40.49], [-0.12, 13.25, 40.46], [-1.48, 12.03, 39.27], [1.18, 14.7, 39.11], [-1.92, 13.15, 37.27], [1.8, 13.68, 37.1], [0.03, 13.35, 35.91], [1.55, 10.16, 35.89], [0.35, 11.52, 34.7], [-0.22, 15.26, 34.53], [1.49, 12.01, 32.72], [6.71, 6.75, 32.52], [6.49, 8.46, 31.16], [-0.09, 13.24, 31.44], [1.17, 14.14, 29.98], [-1.49, 11.73, 30.23], [0.34, 8.33, 46.0], [-3.4, 7.89, 46.41], [-1.76, 8.4, 45.07], [-3.18, 11.62, 45.02], [-1.99, 10.24, 43.83], [-1.47, 6.49, 43.68], [-3.11, 9.78, 41.84], [-0.44, 7.1, 41.68], [-0.11, 5.32, 40.49], [-1.72, 8.45, 40.46], [-3.08, 7.23, 39.27], [-0.42, 9.9, 39.11], [-3.52, 8.35, 37.27], [0.2, 8.88, 37.1], [-1.57, 8.55, 35.91], [-0.05, 5.36, 35.89], [-1.25, 6.72, 34.69], [-1.78, 10.45, 34.58], [-0.09, 7.2, 32.73], [-2.9, 9.65, 32.71], [-3.28, 11.48, 31.64], [-1.52, 8.52, 31.39], [-0.19, 9.66, 30.1], [-2.55, 7.07, 29.86]], "largest_force_eV_per_A": 0.014}, "notes_on_the_results": {"warnings": ["AlInP₂'s bare levels, and so the dipole, are those of its partly filled plane, and may be far from a real surface's. So may the line-up, where the crystals hardly bond."]}, "run_times": ["structure search with the learned potential PET-MAD and D3 (248 atoms): 414 s on 16 vCPUs (Intel Xeon).", "r²SCAN+rVV10 potentials and edges of a bulk crystal in our DFT code, 2 runs (4 to 24 atoms): 5 to 7 s each on 16 vCPUs (AMD EPYC).", "HSE06 band edges of a bulk crystal in our DFT code (4 atoms): 7 s on 16 vCPUs (AMD EPYC).", "HSE06 band edges of a bulk crystal in our DFT code (24 atoms): 18 s on 60 vCPUs (AMD EPYC).", "r²SCAN+rVV10 relaxation of a slab in our DFT code, 3 runs (120 to 248 atoms): 57 to 872 s each on 16 vCPUs (AMD EPYC, Intel Xeon).", "r²SCAN+rVV10 single point of a slab in our DFT code, 3 runs (120 to 248 atoms): 34 to 151 s each on 16 vCPUs (AMD EPYC, Intel Xeon)."]}